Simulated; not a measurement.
{"reaction": "Al(CH3CH(CH3)O)(CH3)2 + SiH3OSiOSiH3 → Al(Si(CH3)(OSiH3)2)(CH3CH(CH3)O)(CH3)", "site": "SiH3OSiOSiH3 stands for a twofold Si, which is a silylene. The surface is silica.", "what": "Insertion. It breaks Al–C, and makes Al–Si and Si–C.", "abbreviations": {"CH3CH(CH3)O": "isopropoxide"}, "about": "In area-selective deposition, unwanted growth often starts at a few sites or flaws of the surface that should stay bare. This is one first reaction at such a site, of a precursor, a fragment of one, an inhibitor, a co-reactant or a by-product. The second reactant is a small molecule that stands for one site of a surface, and its other groups only cap the bonds that would go on into the solid. It's free in the gas, so it lacks the solid's stiffness, crowding and neighbouring sites, and a cap that bends round and binds can set a value or a trend. Each molecule is taken as a monomer, though some dimerise, as many of Al's do. The entropies and rates are those of two free molecules, so they don't give a chance of sticking to a surface. The reaction was listed by rule, so the same pair may react faster in another way, and its molecules may never have been made. A complex may be held by a cap, and needn't be the lowest. Formulas show which atoms were joined at the start, and no multiple bonds.", "method": {"program": "PySCF 2.15.1, in Gaussian basis sets with density fitting. Elements beyond Kr have scalar-relativistic core potentials, and lighter ones no relativity.", "search": "The learned potential OrbMol-v2 searched each molecule's shapes, conformers and spins. It sought the path from random guesses with the bonds half made, and by drawing the free molecules together, and followed each saddle down on both sides. Isomers of one complex are taken to interconvert freely.", "structures": "The lowest few forms of each molecule and the lowest path's saddles were relaxed in ωB97X-D3(BJ), in def2-TZVP with def2-SVP on C and H. So were that path's intermediates, and the reactants' complex and the deepest one where the potential binds them by over 34 kJ/mol, in one whole spin. That functional also gave the harmonic vibrations (by finite differences), the dipoles, the Mayer bond orders and the Hirshfeld charges, whose free atoms are spherical, spin-restricted Hartree–Fock ones.", "energies": "Single points on those structures in def2-TZVPD, with no counterpoise correction. ωB97M-V is the main method, and each molecule has the spin that is lowest in it. Open shells are unrestricted, and so is a singlet saddle, pair's complex or molecule with a partly filled d shell, where ωB97X-D3(BJ) finds that lower. Those states were tested for stability only in that functional, from which the others start. The d⁰ molecules of Cr, Ru and Os were tested too, unless a doubt says otherwise, but are taken as open shells only where all four functionals prefer that by 8 kJ/mol or more, since exact exchange favours it. Other singlet molecules are restricted and untested. r²SCAN has no exact exchange, and usually puts barriers too low. Spin–orbit coupling is left out, but for the levels of free O, OH and halogen atoms, which are from separate first-order PBE0 runs in our DFT code.", "thermal_terms": "Ideal gases at 1 bar, of rigid rotors with unscaled harmonic vibrations, each in one conformer. The entropy of modes under about 100 cm⁻¹ is damped by Grimme's formula. All the methods share these terms.", "rates": "Transition-state theory from the free reactants over each saddle, with Eckart's tunnelling. That is in series with their meeting, as hard spheres 5 Å across, and with the products' parting, by detailed balance with such a meeting (or for a single product, with its falling apart at kT/h). They're forward rates, in the limit of high pressure, with any complex in a steady state. An error of 10 kJ/mol changes one eightfold at 300 °C. The shared entropies' error can be tenfold too, and isn't in the spread."}, "known_errors": ["Against measurements on small molecules, ωB97M-V missed three of our five marks. Its reaction enthalpies are off by 7 kJ/mol on average (8%) in 27 cases with no transition metal, which passed, and by 20 (24%) in 14 with one, which missed. Its 16 rates of abstraction are off threefold on average, which passed. Its 12 other rates are off twentyfold, and their changes between like cases by 106%, which missed. The worst are its only two of transition metals: Ti(NMe2)4 with NH3 is ten million times too slow, for no known reason, and Fe(CO)4 with H2, which changes spin, 20,000 times too fast. Its 20 activation energies are off by 7 kJ/mol (42%), which missed. In that order CCSD(T), which lacks that Ti case, is off by 6%, 16%, elevenfold, eightfold and 21%. Four more cases have no calculated rate. Nearly all the rates are of silanes and germanes, and none is of Mo, W, Ru, Rh or Ir, nor of an exchange between centres, a silylation, an addition to an oxo or a transfer of O.", "In 47 random cases with a rate, most of them small, a separate search from other random starts gave one over ten times higher in 1 (2%), by 300,000 times, and over ten times lower in 2.", "DFT refines only the potential's lowest saddle for a stage, unless that fails. ", "No site's model was checked against a measurement on a surface. So a small difference between two sites may be chance."], "molecules": {"Al(CH3CH(CH3)O)(CH3)2": {"spin": "singlet", "reacting_bonds": ["Al–C 1.95 Å, order 1.08"], "charges_e": ["Al +0.61"], "dipole_D": 0.99, "symmetry_number": 1}, "SiH3OSiOSiH3": {"spin": "singlet", "dipole_D": 1.32, "symmetry_number": 2}, "Al(Si(CH3)(OSiH3)2)(CH3CH(CH3)O)(CH3)": {"spin": "singlet", "reacting_bonds": ["Al–Si 2.44 Å, order 0.89", "Si–C 1.86 Å, order 1.18"], "charges_e": ["Al +0.45", "Si +0.35"], "dipole_D": 2.16, "symmetry_number": 1}}, "the_parted_bond_in_the_product": "Al–C 3.81 Å, order 0.00", "reaction_enthalpy_at_298_K_kJ_mol": {"ωB97M-V": -121.9, "PW6B95-D3(BJ)": -135.9, "PBE0-D3(BJ)": -152.5, "r²SCAN-D4": -150.1, "range": "30.6 kJ/mol, 22% of their mean size", "signs": "agree"}, "of_which_zero_point_kJ_mol": 9.9, "reaction_entropy_at_298_K_J_mol_K": -201.5, "ωB97M-V_reaction_free_energy_at_1_bar_kJ_mol": {"100 °C": -46.4, "200 °C": -26.0, "300 °C": -5.7, "400 °C": 14.4}, "paths": [{"whole_spin": "singlet", "tries": 668, "path": "The lowest found. A lower one may exist.", "stages": [{"saddle_between": "the reactants' complex and the product, by descents on the potential, whose saddle is like this one", "imaginary_mode_cm-1": "171i", "enthalpy_over_the_free_reactants_at_298_K_kJ_mol": {"ωB97M-V": -23.3, "PW6B95-D3(BJ)": -35.1, "PBE0-D3(BJ)": -46.6, "r²SCAN-D4": -52.5, "range": "29.2 kJ/mol, 74% of their mean size", "signs": "agree"}, "of_which_zero_point_kJ_mol": 4.3, "entropy_at_298_K_J_mol_K": -201.9, "parting": ["Al–C 2.08 Å, order 0.72"], "forming": ["Al–Si 2.40 Å, order 0.65", "Si–C 2.42 Å, order 0.41"], "charge_on_the_first_reactants_atoms_e": -0.06, "structure_Å": "Al 0.00 0.00 0.00; C 0.33 1.33 1.57; H 1.18 1.98 1.31; H -0.61 1.88 1.35; H 0.32 1.21 2.67; C 0.98 0.47 -1.61; H 0.92 -0.33 -2.37; H 0.58 1.39 -2.06; H 2.05 0.64 -1.40; C -3.86 -0.28 0.76; H -3.81 0.82 0.64; H -4.28 -0.70 -0.17; H -4.55 -0.51 1.59; C -2.47 -0.85 1.01; H -2.08 -0.41 1.95; C -2.50 -2.37 1.19; H -1.49 -2.75 1.39; H -3.15 -2.66 2.04; H -2.89 -2.85 0.28; O -1.63 -0.51 -0.07; Si 4.01 0.30 1.66; H 5.19 -0.14 2.44; H 4.14 -0.15 0.25; H 3.90 1.77 1.70; O 2.67 -0.37 2.34; Si 1.20 -0.91 1.86; O 0.45 -1.36 3.24; Si 0.66 -1.10 4.86; H -0.52 -1.65 5.56; H 0.76 0.36 5.12; H 1.89 -1.77 5.34"}], "lowest_complexes_found": [{"what": "the reactants' complex", "enthalpy_over_the_free_reactants_at_298_K_kJ_mol": {"ωB97M-V": -88.5, "PW6B95-D3(BJ)": -89.8, "PBE0-D3(BJ)": -89.2, "r²SCAN-D4": -88.0, "range": "1.8 kJ/mol, 2% of their mean size", "signs": "agree"}, "entropy_at_298_K_J_mol_K": -206.2, "parting": ["Al–C 1.95 Å, order 1.13"], "forming": ["Al–Si 3.19 Å, order 0.06", "Si–C 4.03 Å, order 0.00"], "other_bonds_between_the_two": ["Al–O 1.90 Å, order 0.54", "O–Si 1.93 Å, order 0.56"], "charge_on_the_first_reactants_atoms_e": 0.01}]}], "rates": {"°C": [100, 200, 300, 400], "log10_rate_constant_cm3_per_molecule_and_s": {"ωB97M-V": [-13.8, -14.4, -14.7, -14.9], "PW6B95-D3(BJ)": [-12.1, -13.0, -13.6, -14.0], "PBE0-D3(BJ)": [-10.6, -11.8, -12.6, -13.1], "r²SCAN-D4": [-9.9, -11.1, -12.0, -12.6], "range": [3.9, 3.3, 2.7, 2.3]}, "ωB97M-V_log10_chance_per_collision": [-4.2, -4.9, -5.2, -5.5], "ωB97M-V_limited_at_300_°C_by": "a saddle", "ωB97M-V_tunnelling_factor_at_the_highest_saddle": [1.0, 1.0, 1.0, 1.0]}, "doubts": ["Some of these results are doubtful; see the notes after them."], "notes_on_the_results": {"doubts": ["In the product the new group has bent back and binds the metal again (Al–H 2.27 Å, order 0.13), which lowers its enthalpy and entropy. A surface may not allow that, unless it's by a neighbouring group of the site itself.", "Its highest saddle lies below the free reactants in electronic energy, where transition-state theory overstates the rate. No barrier was sought on the way into the complex before it."]}, "run_times": ["search over shapes, conformers and spins, with the learned potential OrbMol-v2, 2 runs (11 to 20 atoms): 52 to 70 s each on 4 vCPUs (AMD EPYC).", "ωB97X-D3(BJ) relaxations and vibrations, and single points in four functionals, in PySCF, 2 runs (11 to 20 atoms): 578 to 726 s each on 8 vCPUs (AMD EPYC).", "search over shapes, conformers and spins, with the learned potential OrbMol-v2 (31 atoms): 146 s on 16 vCPUs (AMD EPYC).", "ωB97X-D3(BJ) relaxations and vibrations, and single points in four functionals, in PySCF (31 atoms): 3,762 s on 16 vCPUs (AMD EPYC).", "search for a reaction's path, with the learned potential OrbMol-v2, 2 runs (31 atoms): 3,128 to 4,988 s each on 16 vCPUs (AMD EPYC, Intel Xeon).", "ωB97X-D3(BJ) saddle search and vibrations, and single points in four functionals, in PySCF (31 atoms): 4,870 s on 16 vCPUs (Intel Xeon).", "ωB97X-D3(BJ) relaxation of a complex, its vibrations, and single points in four functionals, in PySCF (31 atoms): 5,468 s on 16 vCPUs (AMD EPYC)."]}